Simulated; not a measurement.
{"reaction": "Nb(CH3)3Cl2 + Al(CH3)3 → Nb(CH3)4Cl + Al(CH3)2Cl", "what": "Exchange of ligands in the gas: Cl on Nb changes places with CH3 on the Al of Al(CH3)3.", "about": "One reaction of two uncharged molecules in the gas. The first is a precursor for atomic layer or chemical vapour deposition, a fragment of one or the product of its earlier exchanges, and the other a co-reactant, etchant, by-product or radical that it may meet. Such reactions run where doses overlap, and are only analogues of those on a surface. The reaction was listed by rule, so the same pair may react faster in another way, and its molecules may never have been made. Each is taken as a monomer, though some, such as BH3 and many of Al's, dimerise. Formulas show which atoms are joined, and no multiple bonds.", "method": {"program": "PySCF 2.15.1, in Gaussian basis sets with density fitting. Elements beyond Kr have scalar-relativistic core potentials, and lighter ones no relativity.", "search": "The learned potential OrbMol-v2 searched each molecule's shapes, conformers and spins. It sought the path from random guesses with the bonds half made, and by drawing the free molecules together, and followed each saddle down on both sides. Isomers of one complex are taken to interconvert freely.", "structures": "The lowest few forms of each molecule and the lowest path's saddles were relaxed in ωB97X-D3(BJ), in def2-TZVP with def2-SVP on C and H. So were that path's intermediates, and the reactants' complex and the deepest one where the potential binds them by over 34 kJ/mol, in one whole spin. That functional also gave the harmonic vibrations (by finite differences), the dipoles, the Mayer bond orders and the Hirshfeld charges, whose free atoms are spherical, spin-restricted Hartree–Fock ones.", "energies": "Single points on those structures in def2-TZVPD, with no counterpoise correction. ωB97M-V is the main method, and each molecule has the spin that is lowest in it. Open shells are unrestricted, and so is a singlet saddle, pair's complex or molecule with a partly filled d shell, where ωB97X-D3(BJ) finds that lower. Those states were tested for stability only in that functional, from which the others start. The d⁰ molecules of Cr, Ru and Os were tested too, unless a doubt says otherwise, but are taken as open shells only where all four functionals prefer that by 8 kJ/mol or more, since exact exchange favours it. Other singlet molecules are restricted and untested. r²SCAN has no exact exchange, and usually puts barriers too low. Spin–orbit coupling is left out, but for the levels of free O, OH and halogen atoms, which are from separate first-order PBE0 runs in our DFT code.", "CCSD(T)": "On restricted Hartree–Fock orbitals with a frozen core, in def2-TZVPP, plus MP2's change on going to def2-QZVPP. It isn't extrapolated to a complete basis. Transition metals' outer s and p shells, and the d shells of Ga to Br and In to I, are correlated in these valence bases with no counterpoise correction, which overbinds their saddles and complexes (by up to 26 kJ/mol, or 39%, in a few tests in MP2).", "thermal_terms": "Ideal gases at 1 bar, of rigid rotors with unscaled harmonic vibrations, each in one conformer. The entropy of modes under about 100 cm⁻¹ is damped by Grimme's formula. All the methods share these terms.", "rates": "Transition-state theory from the free reactants over each saddle, with Eckart's tunnelling. That is in series with their meeting, as hard spheres 5 Å across, and with the products' parting, by detailed balance with such a meeting (or for a single product, with its falling apart at kT/h). They're forward rates, in the limit of high pressure, with any complex in a steady state. An error of 10 kJ/mol changes one eightfold at 300 °C. The shared entropies' error can be tenfold too, and isn't in the spread."}, "known_errors": ["Against measurements on small molecules, ωB97M-V missed three of our five marks. Its reaction enthalpies are off by 7 kJ/mol on average (8%) in 27 cases with no transition metal, which passed, and by 20 (24%) in 14 with one, which missed. Its 16 rates of abstraction are off threefold on average, which passed. Its 12 other rates are off twentyfold, and their changes between like cases by 106%, which missed. The worst are its only two of transition metals: Ti(NMe2)4 with NH3 is ten million times too slow, for no known reason, and Fe(CO)4 with H2, which changes spin, 20,000 times too fast. Its 20 activation energies are off by 7 kJ/mol (42%), which missed. In that order CCSD(T), which lacks that Ti case, is off by 6%, 16%, elevenfold, eightfold and 21%. Four more cases have no calculated rate. Nearly all the rates are of silanes and germanes, and none is of Mo, W, Ru, Rh or Ir, nor of an exchange between centres, a silylation, an addition to an oxo or a transfer of O.", "In 47 random cases with a rate, most of them small, a separate search from other random starts gave one over ten times higher in 1 (2%), by 300,000 times, and over ten times lower in 2.", "DFT refines only the potential's lowest saddle for a stage, unless that fails. "], "molecules": {"Nb(CH3)3Cl2": {"spin": "singlet", "reacting_bonds": ["Nb–Cl 2.32 Å, order 1.15"], "charges_e": ["Nb +0.79"], "dipole_D": 0.05, "symmetry_number": 6}, "Al(CH3)3": {"spin": "singlet", "reacting_bonds": ["Al–C 1.96 Å, order 1.05"], "dipole_D": 0.01, "symmetry_number": 6}, "Nb(CH3)4Cl": {"spin": "singlet", "reacting_bonds": ["Nb–C 2.16 Å, order 1.09"], "charges_e": ["Nb +0.79"], "dipole_D": 1.03, "symmetry_number": 4}, "Al(CH3)2Cl": {"spin": "singlet", "reacting_bonds": ["Al–Cl 2.11 Å, order 1.14"], "charges_e": ["Al +0.58"], "dipole_D": 2.18, "symmetry_number": 2}}, "reaction_enthalpy_at_298_K_kJ_mol": {"ωB97M-V": 12.3, "PW6B95-D3(BJ)": 17.8, "PBE0-D3(BJ)": 16.5, "r²SCAN-D4": 19.4, "CCSD(T)": 12.5, "range": "7.1 kJ/mol, 45% of their mean size", "signs": "agree"}, "of_which_zero_point_kJ_mol": 4.3, "reaction_entropy_at_298_K_J_mol_K": -6.7, "ωB97M-V_reaction_free_energy_at_1_bar_kJ_mol": {"100 °C": 13.9, "200 °C": 13.4, "300 °C": 12.6, "400 °C": 11.7}, "paths": [{"whole_spin": "singlet", "tries": 128, "path": "The lowest that one search found. A lower one may exist.", "another_search": "Those tries were in two searches, and the other's path is 4.0 powers of ten slower at 300 °C in ωB97M-V.", "stages": [{"no_barrier": "On the potential the free reactants can fall together into the products' complex with no barrier. ωB97X-D3(BJ) single points at 18 places on that approach, from +25 to -48 kJ/mol over those molecules in their lowest spins, show none over 4 kJ/mol, though one between two of them wouldn't show, and that functional and basis tend to bind more than ωB97M-V does."}], "lowest_complexes_found": [{"what": "the products' complex", "enthalpy_over_the_free_reactants_at_298_K_kJ_mol": {"ωB97M-V": -75.5, "PW6B95-D3(BJ)": -70.9, "PBE0-D3(BJ)": -67.1, "r²SCAN-D4": -60.2, "range": "15.3 kJ/mol, 22% of their mean size", "signs": "agree"}, "entropy_at_298_K_J_mol_K": -195.4, "parting": ["Nb–Cl 2.61 Å, order 0.56", "Al–C 3.85 Å, order 0.00"], "forming": ["Nb–C 2.14 Å, order 1.15", "Al–Cl 2.27 Å, order 0.63"], "other_bonds_between_the_two": ["Cl–Al 2.27 Å, order 0.63"], "charge_on_the_first_reactants_atoms_e": 0.11}]}], "rates": {"caution": "Some of these results are doubtful; see the notes after them.", "no_saddle": "The methods enter only by the reaction's free energy, so their agreement says nothing of the rate's error.", "°C": [100, 200, 300, 400], "log10_rate_constant_cm3_per_molecule_and_s": {"ωB97M-V": [-11.5, -11.0, -10.6, -10.4], "PW6B95-D3(BJ)": [-12.3, -11.6, -11.1, -10.8], "PBE0-D3(BJ)": [-12.1, -11.4, -11.0, -10.7], "r²SCAN-D4": [-12.5, -11.8, -11.3, -10.9], "CCSD(T)": [-11.5, -11.0, -10.7, -10.4], "range": [1.0, 0.8, 0.7, 0.5]}, "ωB97M-V_log10_chance_per_collision": [-2.0, -1.5, -1.2, -1.0], "ωB97M-V_limited_at_300_°C_by": "the products' parting, so this is only a ceiling, and the need to line up can make the real rate far lower", "notes_on_the_results": {"caution": ["The other search's path has a saddle, whose enthalpy in ωB97M-V is -10 kJ/mol over the free reactants, and gives a log10 rate constant of -14.6 at 300 °C. The path here may go through as narrow a pass, whose entropy its ceiling leaves out, so the real rate may be as low as that."]}}, "doubts": ["Some of these results are doubtful; see the notes after them."], "notes_on_the_results": {"doubts": ["The other search's path has a saddle, whose enthalpy in ωB97M-V is -10 kJ/mol over the free reactants, and gives a log10 rate constant of -14.6 at 300 °C. The path here may go through as narrow a pass, whose entropy its ceiling leaves out, so the real rate may be as low as that."]}, "run_times": ["search over shapes, conformers and spins, with the learned potential OrbMol-v2, 4 runs (10 to 18 atoms): 26 to 54 s each on 4 vCPUs (AMD EPYC).", "ωB97X-D3(BJ) relaxations and vibrations, and single points in four functionals, in PySCF, 2 runs (15 to 18 atoms): 593 to 662 s each on 8 vCPUs (AMD EPYC).", "ωB97X-D3(BJ) relaxations and vibrations, and single points in four functionals, in PySCF, 2 runs (10 to 13 atoms): 141 to 320 s each on 4 vCPUs (AMD EPYC).", "search for a reaction's path, with the learned potential OrbMol-v2, 2 runs (28 atoms): 1,140 to 1,146 s each on 16 vCPUs (AMD EPYC).", "ωB97X-D3(BJ) saddle search and vibrations, and single points in four functionals, in PySCF (28 atoms): 8,515 s on 16 vCPUs (AMD EPYC).", "ωB97X-D3(BJ) relaxation of a complex, its vibrations, and single points in four functionals, in PySCF, 4 runs (28 atoms): 2,743 to 4,384 s each on 16 vCPUs (AMD EPYC).", "ωB97X-D3(BJ) single points along a path, in PySCF (28 atoms): 513 s on 16 vCPUs (Intel Xeon).", "CCSD(T) in a triple-zeta basis, and MP2 in that and a quadruple-zeta one, in PySCF, 2 runs (15 to 18 atoms): 2,659 to 2,847 s each on 16 vCPUs (AMD EPYC, Intel Xeon).", "CCSD(T) in a triple-zeta basis, and MP2 in that and a quadruple-zeta one, in PySCF, 2 runs (10 to 13 atoms): 167 to 398 s each on 8 vCPUs (AMD EPYC)."]}